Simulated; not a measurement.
{"formula": "Nb3O8", "space_group": "Pmma", "property": "band gap", "method": {"name": "HSE06, without phonons or spin–orbit coupling", "program": "dft", "known_error": "In our tests HSE06 and r²SCAN disagreed on which magnets are half-metals, as on Co₂MnSi and Co₂FeSi, and we have no test of one spin's gap against measurement."}, "notes": ["HSE06 exaggerates a metal's splitting of the spins, and can make a half-metal of one that really has no such gap, or no moments.", "The calculation keeps the crystal's symmetry, so it could miss a gap that needs orbitals or charges to order, or atoms to pair.", "The remaining notes are on the crystal's structure and ground state.", "Without a U, r²SCAN can turn an insulating oxide or halide with moments into a metal.", "r²SCAN can give a metal moments that are too large, or that the real one lacks, and can choose the wrong order."], "caution": "The crystal's structure or ground state is in some doubt; see the notes after the results.", "values": {"band_gap_eV": 0.0, "gap_of_one_spin_eV": 3.52, "sizes_of_the_largest_moments_within_atomic_spheres_μB": {"O": 0.24}}, "structure": {"cell": {"a": 16.884, "b": 3.88, "c": 9.056}, "sites": [["Nb", "2e", 0.25, 0, 0.06], ["Nb", "2e", 0.25, 0, 0.6887], ["Nb", "4i", 0.059, 0, 0.8173], ["Nb", "4i", 0.1292, 0, 0.4008], ["O", "2a", 0, 0, 0], ["O", "2e", 0.25, 0, 0.4614], ["O", "2f", 0.25, 0.5, 0.0425], ["O", "2f", 0.25, 0.5, 0.6976], ["O", "4i", 0.0217, 0, 0.3299], ["O", "4i", 0.1326, 0, 0.6233], ["O", "4i", 0.1681, 0, 0.2018], ["O", "4i", 0.1749, 0, 0.8787], ["O", "4j", 0.066, 0.5, 0.8206], ["O", "4j", 0.1257, 0.5, 0.4169]], "relaxed_in": "r²SCAN", "starting_structure": "a guess, made by putting other elements into another crystal's structure, and relaxing or resizing it with learned potentials"}, "ground_state": {"method": "r²SCAN", "program": "dft", "energy_above_hull_meV_per_atom": 113, "band_gap_eV": 0.0, "magnetic_order": "ferromagnetic", "kind_of_order_is_decided_in_this_method": false}, "notes_on_the_results": {"notes": ["It is a half-metal in HSE06: the majority spin has a gap of 3.52 eV, with the Fermi level about 0.4 eV above the gap's lower edge.", "In r²SCAN it is a half-metal too.", "The remaining notes are on the crystal's structure and ground state.", "The magnetic order is undecided, since the lowest states are too close to rank with confidence.", "The ground state's Fermi level lies about 0.5 eV below a gap of about 1.9 eV, with 4 holes between them for every 44 atoms."]}, "run_times": {"this_property": ["HSE06 single point with band energies, with its SCF unconverged, 2 runs (44 atoms, 30 k-points, bands at 12 k-points, spin-polarised): 7.1 to 12 min each on 32 vCPUs (AMD EPYC).", "PBEsol+U single point (44 atoms, 6 k-points, spin-polarised): 30 s on 4 vCPUs (AMD EPYC).", "HSE06 single point (44 atoms, 30 k-points, spin-polarised): 33 min on 32 vCPUs (AMD EPYC).", "HSE06 single point with band energies (44 atoms, 30 k-points, bands at 12 k-points, spin-polarised): 61 min on 32 vCPUs (AMD EPYC).", "Together these used 61 vCPU-hours."]}}